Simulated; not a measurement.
{"formula": "Fr2CuCrS4", "space_group": "Fddd", "property": "magnetic ground state among collinear orders", "method": {"name": "r²SCAN+rVV10", "program": "dft", "known_error": "On metals of V to Ni other than oxides and halides in our tests, it told rightly whether a magnet has a net moment or is an antiferromagnet in 82 of 96, made strong magnets' net moments 14% too large on average, and gave moments to 13 of 22 that have no magnetic order."}, "notes": ["The moments are spins alone, and a site's is that within a sphere whose radius is about 0.4 of its atom's shortest bond.", "The values with spin–orbit coupling rest on a further run, with no atom moved and the spins started along c. All the others leave it out.", "The polarisation is averaged over about 0.1 eV.", "Nearly all the compounds of Fr from which the hull is built are copies of like elements' compounds, so a missing competing phase is likelier than usual.", "Without a U, r²SCAN+rVV10 can turn an insulating sulfide or selenide with moments into a metal, as r²SCAN did GaV₄S₈ in our tests, though most such metals had no gap in HSE06 either.", "r²SCAN+rVV10 can give a metal moments that are too large, or that the real one lacks, and can choose the wrong order."], "caution": "Some of these results are doubtful; see the notes after them.", "values": {"magnetic_order": "ferromagnetic", "kind_of_order_is_decided_in_this_method": true, "net_moment_μB_per_formula_unit": 1.0, "magnetisation_T": 0.05, "site_moments_μB": {"Cu": -0.1, "Cr": 1.22, "S": -0.05}, "spin_polarisation_at_fermi_level_percent": 100, "whole_band_gap_of_the_insulating_spin_eV": 1.67, "with_spin_orbit": {"sizes_of_spin_moments_μB": {"Cr": 1.22}, "net_spin_moment_μB_per_formula_unit": 1.0}, "without_it_on_the_same_k_points": {"sizes_of_spin_moments_μB": {"Cr": 1.22}, "net_spin_moment_μB_per_formula_unit": 1.0}, "list_of_orders": [{"order": "parallel spins", "energy_meV_per_magnetic_atom": 0}, {"order": "spins opposed in none of the Cr–Cr pairs at 5.44 Å and half at 7.16 Å", "energy_meV_per_magnetic_atom": 10.5}, {"order": "spins opposed in none of the Cr–Cr pairs at 5.44 Å and all at 7.16 Å", "energy_meV_per_magnetic_atom": 20}, {"order": "spins opposed in all of the Cr–Cr pairs at 5.44 Å and 1/4 at 7.16 Å", "energy_meV_per_magnetic_atom": 23}]}, "structure": {"origin_choice": 2, "cell": {"a": 5.439, "b": 14.12, "c": 24.299}, "sites": [["Fr", "16g", 0.125, 0.125, 0.301], ["Cu", "8a", 0.125, 0.125, 0.125], ["Cr", "8b", 0.125, 0.125, 0.625], ["S", "32h", 0.1065, 0.2868, 0.8251]], "relaxed_in": "r²SCAN+rVV10", "starting_structure": "a guess, made by putting other elements into another crystal's structure, with its cell estimated from like compounds, by learned potentials and a fit to DFT's volumes"}, "ground_state": {"method": "r²SCAN+rVV10", "program": "dft", "energy_above_hull_meV_per_atom": 1}, "notes_on_the_results": {"notes": ["By their coarse meshes of k-points, the list's energies can be several meV off.", "This is the lowest state found from 11 collinear starts. The list's distances and energies, per Cr, are from rougher runs with fewer k-points, on the structure relaxed from parallel spins. With the two compared states relaxed and with the full k-points, the best other state (spins opposed in all of the pairs at 5.44 Å and 1/4 at 7.16 Å) lies 5.9 meV per Cr higher. The gap depends on the magnetic order: on the k-points of the final runs in r²SCAN+rVV10, an order with opposed spins at +5.9 meV per Cr has a gap of about 0.3 eV, where the given order has none. The list leaves out further states, from +25 up.", "The best other state, which lay at +23 meV per Cr in the rougher runs, has relaxed into a structure that differs from the ground state's by a strain of up to 1.7% and shifts of up to 0.02 Å. A start with parallel spins that is relaxed from there reaches no clearly lower form.", "It is a half-metal, with its gap in the minority spin."]}}